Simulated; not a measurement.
{"material": "amorphous Si₃₉Sc₂₉Al₂₆Y₆ oxide", "family": "silicate, aluminate and oxynitride glasses", "design": {"Al": 26, "Mg": 0, "Sr": 0, "La": 0, "Y": 6, "Sc": 29, "Ta": 0, "Ti": 0, "nitrogen": 0}, "nominal_atomic_percent": {"Si": 14.47, "Sc": 10.76, "Al": 9.65, "Y": 2.23, "O": 62.89}, "method": "One small cell of this glass, which a learned potential quenched from the melt. r²SCAN in the DFT code relaxed the atoms without spin, in a cell whose volume the potential had set, and HSE06 was run on the result. A gap lies between a cell's highest filled and lowest empty levels at Γ, so tail and defect states count. The formation energy is from the elements' crystals and O₂ and N₂ molecules, with no correction. The quench is many orders of magnitude faster than any real melt's, and the glass has no hydrogen or pores, so a deposited film may be denser or lighter. This composition may crystallise or unmix when it is really melted.", "check_against_measurements": "None of these values has been checked against measurements.", "atoms_in_the_cell": {"Al": 8, "O": 49, "Sc": 8, "Si": 11, "Y": 2}, "shows_crystalline_order": false, "formation_energy_ev_per_atom": -3.219, "r2scan_gap_ev": 3.714, "hse06_gap_ev": 5.081, "relaxation": {"converged": true, "steps": 9, "energy_change_ev": -0.132, "largest_force_left_ev_per_angstrom": 0.022}, "structure_from_the_learned_potential": {"cubic_cell_side_angstrom": 10.037, "positions_angstrom": {"Al": [[9.293, 3.33, 4.743], [1.367, 7.66, 3.158], [0.643, 0.667, 3.264], [4.502, 4.118, 7.698], [5.464, 9.516, 7.583], [2.666, 7.219, 0.551], [9.43, 6.768, 1.098], [3.249, 1.77, 2.414]], "O": [[4.024, 9.708, 8.539], [1.32, 6.673, 6.409], [8.15, 4.934, 5.173], [8.195, 2.32, 5.854], [1.03, 7.573, 1.377], [6.45, 9.227, 1.557], [2.33, 7.61, 8.738], [8.687, 0.318, 9.816], [3.282, 4.131, 4.39], [5.829, 5.044, 1.407], [5.506, 5.911, 3.934], [1.108, 5.142, 8.462], [1.416, 0.054, 9.042], [0.49, 4.061, 3.395], [4.283, 7.963, 1.036], [1.582, 1.426, 1.932], [4.686, 8.63, 6.238], [0.18, 2.602, 8.318], [9.569, 5.03, 1.109], [6.096, 4.386, 7.048], [9.153, 9.045, 7.563], [7.847, 6.801, 1.95], [2.697, 6.634, 3.65], [9.091, 9.981, 2.653], [8.609, 7.645, 9.803], [6.419, 2.46, 0.896], [4.081, 3.237, 1.917], [4.707, 8.772, 3.597], [7.509, 8.135, 4.234], [3.732, 2.876, 6.669], [0.301, 1.775, 4.569], [1.708, 9.313, 3.672], [6.675, 8.847, 8.753], [3.552, 5.591, 7.46], [8.648, 4.84, 7.735], [7.106, 0.729, 4.091], [8.189, 3.539, 3.115], [4.168, 0.519, 1.715], [7.151, 6.766, 6.574], [9.348, 9.511, 5.137], [4.67, 3.68, 9.352], [9.333, 2.42, 1.282], [6.242, 0.749, 6.655], [5.644, 2.699, 4.842], [0.449, 3.975, 6.089], [3.409, 1.524, 4.262], [2.074, 9.621, 6.634], [3.003, 5.629, 0.995], [0.122, 6.796, 4.007]], "Sc": [[7.181, 5.326, 3.13], [0.5, 1.444, 0.027], [3.316, 9.55, 4.949], [7.629, 1.069, 1.406], [1.534, 5.297, 4.718], [5.784, 7.501, 5.034], [6.529, 7.417, 0.584], [3.936, 5.277, 2.675]], "Si": [[0.083, 4.112, 7.695], [8.325, 9.015, 8.93], [5.273, 3.579, 0.782], [2.12, 6.212, 7.735], [2.522, 9.315, 8.195], [4.862, 9.178, 2.029], [9.512, 3.799, 2.126], [4.015, 2.86, 5.096], [6.765, 1.662, 5.445], [7.422, 5.143, 6.652], [8.215, 9.555, 3.99]], "Y": [[9.215, 7.43, 5.867], [0.098, 0.887, 6.634]]}}, "structure_relaxed_by_dft": {"cubic_cell_side_angstrom": 10.037, "positions_angstrom": {"Al": [[9.277, 3.35, 4.75], [1.371, 7.67, 3.17], [0.653, 0.671, 3.262], [4.512, 4.073, 7.689], [5.472, 9.544, 7.591], [2.676, 7.187, 0.553], [9.429, 6.788, 1.134], [3.23, 1.745, 2.393]], "O": [[4.037, 9.692, 8.563], [1.366, 6.663, 6.389], [8.133, 4.94, 5.145], [8.189, 2.338, 5.859], [1.048, 7.571, 1.389], [6.427, 9.25, 1.577], [2.34, 7.61, 8.744], [8.697, 0.346, 9.845], [3.294, 4.131, 4.364], [5.831, 4.952, 1.416], [5.505, 5.929, 3.902], [1.103, 5.148, 8.454], [1.455, 0.086, 9.074], [0.482, 4.063, 3.4], [4.3, 7.918, 1.072], [1.557, 1.431, 1.922], [4.704, 8.651, 6.237], [0.155, 2.63, 8.321], [9.568, 5.055, 1.137], [6.098, 4.361, 7.021], [9.187, 9.06, 7.598], [7.818, 6.799, 1.942], [2.683, 6.606, 3.598], [9.102, 9.967, 2.682], [8.609, 7.68, 9.837], [6.376, 2.363, 0.909], [4.051, 3.203, 1.885], [4.7, 8.789, 3.61], [7.527, 8.135, 4.264], [3.733, 2.852, 6.648], [0.289, 1.77, 4.565], [1.721, 9.319, 3.686], [6.707, 8.868, 8.752], [3.565, 5.562, 7.504], [8.643, 4.892, 7.707], [7.121, 0.732, 4.103], [8.186, 3.512, 3.106], [4.089, 0.465, 1.681], [7.125, 6.765, 6.558], [9.351, 9.511, 5.17], [4.685, 3.621, 9.335], [9.344, 2.45, 1.257], [6.229, 0.786, 6.665], [5.637, 2.703, 4.82], [0.44, 3.977, 6.087], [3.403, 1.518, 4.242], [2.09, 9.627, 6.654], [2.989, 5.588, 0.948], [0.121, 6.81, 4.008]], "Sc": [[7.14, 5.284, 3.11], [0.498, 1.476, 10.035], [3.344, 9.565, 4.964], [7.663, 1.116, 1.462], [1.551, 5.307, 4.7], [5.791, 7.505, 5.024], [6.57, 7.486, 0.595], [3.933, 5.259, 2.624]], "Si": [[0.061, 4.139, 7.682], [8.348, 9.046, 8.951], [5.258, 3.516, 0.77], [2.135, 6.202, 7.736], [2.533, 9.321, 8.207], [4.835, 9.171, 2.03], [9.507, 3.81, 2.134], [4.009, 2.856, 5.072], [6.759, 1.684, 5.445], [7.404, 5.146, 6.623], [8.223, 9.562, 4.021]], "Y": [[9.211, 7.43, 5.893], [0.101, 0.921, 6.619]]}}, "run_times": ["a learned potential's quench at 7 K/ps in LAMMPS, 4 melts to a run, 4 runs (399 to 401 atoms): 3,999 to 5,485 s each on 4 vCPUs (AMD EPYC).", "a learned potential's quench of 6 small cells in LAMMPS (81 atoms): 317 s on 4 vCPUs (AMD EPYC).", "r²SCAN relaxation, 6 runs (78 to 81 atoms): 30 to 82 s each on 16 vCPUs (AMD EPYC).", "r²SCAN single point, 6 runs (78 to 81 atoms): 7 to 24 s each on 16 vCPUs (AMD EPYC, Intel Xeon).", "HSE06 single point, 6 runs (78 to 81 atoms): 14 to 18 s each on 16 vCPUs (AMD EPYC)."]}